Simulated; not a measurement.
{"series": "Ordered monolayers: R–COOH → RCOO* + H*; bare hexagonal La₂O₃(0001); 3.74 molecules per nm²", "what_changes": "the tail", "about": "These values are gathered from the members' own records, and the series may have further members that aren't given here. A pair of members is compared in the methods that have both. The methods disagree on it if two put it in opposite orders, each by more than any stated margin, and it's otherwise too close to tell if one is within that margin. Signs are counted likewise. A percentage is null where the mean size is within the margin. Agreement between methods doesn't show that they're right.", "quantities": [{"quantity": "the energy of the equation, per molecule, in eV", "methods_and_checks": ["Plane-wave PAW DFT in VASP 6.6.1, at 0 K with no vibrations. rev-vdW-DF2 relaxed the structures, and r²SCAN+rVV10, optB88-vdW and BEEF-vdW are single points on those. These calculations missed our marks against measured monolayers, as their changes of work function are off by 69 to 87%, mostly too negative, and their energies are unchecked. A second, harder search of 55 random layers found a packing over 0.1 eV lower for 3 of them, by up to 0.3 eV (16%). It moved their changes of work function, which depend strongly on the packing, by about 0.14 eV (12%) on average, and by up to 1.6 eV."], "members": [{"member": "R = butyl", "note": "One of the face's O has moved by 1.1 Å under the layer, and the values include that change of the face.", "rev-vdW-DF2": -2.15, "r²SCAN+rVV10": -2.42, "optB88-vdW": -2.41, "BEEF-vdW": -1.77}, {"member": "R = phenyl", "note": "One of the face's O has moved by 1.1 Å under the layer, and the values include that change of the face.", "rev-vdW-DF2": -2.16, "r²SCAN+rVV10": -2.44, "optB88-vdW": -2.4, "BEEF-vdW": -1.84}, {"member": "R = octyl", "note": "One of the face's O has moved by 1.1 Å under the layer, and the values include that change of the face.", "rev-vdW-DF2": -2.49, "r²SCAN+rVV10": -2.77, "optB88-vdW": -2.89, "BEEF-vdW": -2.0}, {"member": "R = 1H,1H,2H,2H-perfluorodecyl", "note": "One of the face's O has moved by 2.5 Å under the layer, and the values include that change of the face.", "rev-vdW-DF2": -2.62, "r²SCAN+rVV10": -2.97, "optB88-vdW": -3.22, "BEEF-vdW": -2.67}, {"member": "R = dodecyl", "note": "One of the face's O has moved by 1.1 Å under the layer, and the values include that change of the face.", "rev-vdW-DF2": -2.84, "r²SCAN+rVV10": -3.13, "optB88-vdW": -3.39, "BEEF-vdW": -2.27}, {"member": "R = octadecyl", "note": "One of the face's O has moved by 1.0 Å under the layer, and the values include that change of the face.", "rev-vdW-DF2": -3.39, "r²SCAN+rVV10": -3.68, "optB88-vdW": -4.14, "BEEF-vdW": -2.66}], "agreement": {"margin": 0.1, "all methods": {"on_each_member's_sign": {"agree": 6, "disagree": 0}, "on_each_pair's_order": {"agree": 12, "disagree": 1, "too_close_to_tell": 2}}, "r²SCAN+rVV10 against rev-vdW-DF2": {"on_each_member's_sign": {"agree": 6, "disagree": 0}, "on_each_pair's_order": {"agree": 14, "disagree": 0, "too_close_to_tell": 1}, "mean_difference": -0.293, "mean_absolute_difference_as_percent_of_the_mean_size": 11.2, "mean_absolute_difference_in_changes_between_members_as_percent_of_their_mean_size": 5.3}, "optB88-vdW against rev-vdW-DF2": {"on_each_member's_sign": {"agree": 6, "disagree": 0}, "on_each_pair's_order": {"agree": 14, "disagree": 0, "too_close_to_tell": 1}, "mean_difference": -0.467, "mean_absolute_difference_as_percent_of_the_mean_size": 17.9, "mean_absolute_difference_in_changes_between_members_as_percent_of_their_mean_size": 44.4}, "BEEF-vdW against rev-vdW-DF2": {"on_each_member's_sign": {"agree": 6, "disagree": 0}, "on_each_pair's_order": {"agree": 12, "disagree": 1, "too_close_to_tell": 2}, "mean_difference": 0.407, "mean_absolute_difference_as_percent_of_the_mean_size": 16.2, "mean_absolute_difference_in_changes_between_members_as_percent_of_their_mean_size": 56.9}}}, {"quantity": "the change of work function, in eV", "methods_and_checks": ["Plane-wave PAW DFT in VASP 6.6.1, at 0 K with no vibrations. rev-vdW-DF2 relaxed the structures, and r²SCAN+rVV10, optB88-vdW and BEEF-vdW are single points on those. These calculations missed our marks against measured monolayers, as their changes of work function are off by 69 to 87%, mostly too negative, and their energies are unchecked. A second, harder search of 55 random layers found a packing over 0.1 eV lower for 3 of them, by up to 0.3 eV (16%). It moved their changes of work function, which depend strongly on the packing, by about 0.14 eV (12%) on average, and by up to 1.6 eV."], "members": [{"member": "R = butyl", "note": "One of the face's O has moved by 1.1 Å under the layer, and the values include that change of the face.", "rev-vdW-DF2": -0.94, "r²SCAN+rVV10": -0.9, "optB88-vdW": -0.93, "BEEF-vdW": -0.83}, {"member": "R = phenyl", "note": "One of the face's O has moved by 1.1 Å under the layer, and the values include that change of the face.", "rev-vdW-DF2": -1.27, "r²SCAN+rVV10": -1.24, "optB88-vdW": -1.27, "BEEF-vdW": -1.16}, {"member": "R = octyl", "note": "One of the face's O has moved by 1.1 Å under the layer, and the values include that change of the face.", "rev-vdW-DF2": -0.96, "r²SCAN+rVV10": -0.92, "optB88-vdW": -0.95, "BEEF-vdW": -0.84}, {"member": "R = 1H,1H,2H,2H-perfluorodecyl", "note": "One of the face's O has moved by 2.5 Å under the layer, and the values include that change of the face.", "rev-vdW-DF2": 1.41, "r²SCAN+rVV10": 1.5, "optB88-vdW": 1.43, "BEEF-vdW": 1.55}, {"member": "R = dodecyl", "note": "One of the face's O has moved by 1.1 Å under the layer, and the values include that change of the face.", "rev-vdW-DF2": -0.98, "r²SCAN+rVV10": -0.94, "optB88-vdW": -0.97, "BEEF-vdW": -0.87}, {"member": "R = octadecyl", "note": "One of the face's O has moved by 1.0 Å under the layer, and the values include that change of the face.", "rev-vdW-DF2": -0.98, "r²SCAN+rVV10": -0.94, "optB88-vdW": -0.97, "BEEF-vdW": -0.86}], "agreement": {"margin": 0.3, "all methods": {"on_each_member's_sign": {"agree": 6, "disagree": 0}, "on_each_pair's_order": {"agree": 7, "disagree": 0, "too_close_to_tell": 8}}, "r²SCAN+rVV10 against rev-vdW-DF2": {"on_each_member's_sign": {"agree": 6, "disagree": 0}, "on_each_pair's_order": {"agree": 7, "disagree": 0, "too_close_to_tell": 8}, "mean_difference": 0.0467, "mean_absolute_difference_as_percent_of_the_mean_size": 4.3, "mean_absolute_difference_in_changes_between_members_as_percent_of_their_mean_size": 2.2}, "optB88-vdW against rev-vdW-DF2": {"on_each_member's_sign": {"agree": 6, "disagree": 0}, "on_each_pair's_order": {"agree": 7, "disagree": 0, "too_close_to_tell": 8}, "mean_difference": 0.01, "mean_absolute_difference_as_percent_of_the_mean_size": 0.9, "mean_absolute_difference_in_changes_between_members_as_percent_of_their_mean_size": 0.7}, "BEEF-vdW against rev-vdW-DF2": {"on_each_member's_sign": {"agree": 6, "disagree": 0}, "on_each_pair's_order": {"agree": 7, "disagree": 0, "too_close_to_tell": 8}, "mean_difference": 0.118, "mean_absolute_difference_as_percent_of_the_mean_size": 10.9, "mean_absolute_difference_in_changes_between_members_as_percent_of_their_mean_size": 1.4}}}]}